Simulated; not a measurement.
{"formula": "CsLuCr2O8", "space_group": "P-3m1", "property": "effective masses", "method": {"name": "r²SCAN without spin–orbit coupling or phonons, as the bare bands' conductivity masses, averaged over each edge's carriers at 300 K", "program": "The DFT code and BoltzTraP2 26.3.1", "known_error": "We have no test on bands as narrow as its holes', whose masses depend strongly on the functional, and whose real carriers often hop as small polarons, while in our tests the electrons' masses of 12 semiconductors were 8% off HSE06's."}, "notes": ["A carrier's mass is the harmonic mean over directions.", "The distance to the next band is the least at one k-point, among the states within 0.1 eV of the edge.", "r²SCAN puts lutetium's filled 4f level too high, so it may form the valence top here or mix into it, where a real crystal's doesn't.", "The remaining notes are on the crystal's structure and ground state.", "In a chromate or an alkali metal's vanadate, the gap in r²SCAN can be too wide, as four were by 15 to 23% in our tests."], "structure": {"cell": {"a": 5.704, "c": 8.191}, "sites": [["Cs", "1a", 0, 0, 0], ["Lu", "1b", 0, 0, 0.5], ["Cr", "2d", "1/3", "2/3", 0.272], ["O", "2d", "1/3", "2/3", 0.077], ["O", "6i", 0.1752, 0.8248, 0.3373]], "relaxed_in": "r²SCAN", "starting_structure": "a guess, made by putting other elements into a known structure and scaling its cell"}, "values": {"electron_mass_mₑ": 2.0, "electron_masses_by_direction_mₑ": {"in the ab plane": 1.6, "along c": 4.0}, "electron_density_of_states_mass_mₑ": 3.1, "effective_density_of_conduction_states_at_300_K_per_cm3": 1.3e+20, "conduction_bottom_at": "Γ", "distance_to_the_next_conduction_band_eV": 0.0, "hole_mass_mₑ": 5.9, "hole_masses_by_direction_mₑ": {"in the ab plane": 4.3, "along c": 20}, "hole_density_of_states_mass_mₑ": 7.3, "effective_density_of_valence_states_at_300_K_per_cm3": 4.9e+20, "valence_top_at": "Γ", "distance_to_the_next_valence_band_eV": 0.03}, "ground_state": {"method": "r²SCAN", "program": "dft", "energy_above_hull_meV_per_atom": 0, "magnetic_order": "none"}, "notes_on_the_results": {"notes": ["Two bands meet at the conduction bottom, to within 5 meV."]}, "run_times": {"this_property": ["r²SCAN single point with band energies, 3 runs (12 atoms, 48 k-points): from 8 s (bands at 1 k-point) to 15 s (bands at 38 k-points) on 4 vCPUs (Intel Xeon), summing to 37 s.", "r²SCAN single point with band energies, 3 runs (12 atoms, 48 k-points): from 9 s (bands at 191 k-points) to 14 s (bands at 320 k-points) on 16 vCPUs (Intel Xeon), summing to 35 s.", "BoltzTraP2, band interpolation and Boltzmann transport (12 atoms, 10 bands, 239 irreducible k-points): 5 s on 4 vCPUs (AMD EPYC).", "Together these used 12 vCPU-minutes."]}}